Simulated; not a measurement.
{"title": "He dissolved in TaC, between its sites and at its vacancies", "series": ["He in conducting carbides, at vacancies", "He in conducting carbides, between the sites", "Light impurities in TaC, at C vacancies", "Light impurities in TaC, at Ta vacancies", "Light impurities in TaC, between the sites"], "method": "Plane-wave PAW DFT in VASP 6.6.1, in a neutral periodic cell of the ideal crystal, of fixed size, with no spin–orbit coupling. The supercells have no spin, though PBEsol tested the guest's main structures for a moment. The learned potentials PET-MAD-S 1.6 and PET-OMAD-S 1.0 proposed structures and shaped the optimiser's steps, and give none of the values. r²SCAN relaxed them with quicker settings: a coarse 2×2×2 k-mesh, a smearing of 0.2 eV, a cutoff of 400 eV, and softer PAW datasets, some with fewer semicore shells. Those also gave the guest's force constants, by central differences with the host held still. Its final energies are single points at 500 eV, with the recommended or harder datasets, on a 5×5×5 mesh in the coarse mesh's density (Harris's energy), extrapolated from a smearing of 0.1 eV to none. For those each structure was given any symmetry that it had within 0.1 Å, and stretched to those datasets' lattice, which was relaxed at 800 eV. r²SCAN+rVV10, PBEsol and RPBE gave single points at those structures on the coarse mesh, stretched to each one's own lattice (for r²SCAN+rVV10 only to first order, by the pressure), and take r²SCAN's correction for the mesh and its force constants. Each relaxed its own gases and elements.", "search": "Each potential relaxed the guest from starts all over the crystal and within 2.8 Å of each vacancy, and shook the lowest forms. Forms with a neighbour of another element in the vacancy, and the guest at that neighbour's site, were also sought. r²SCAN screened the unlike low ones by single points, and relaxed the likeliest. A lower form can be missed, and the guest meets no other defect or guest. Twenty random cases were searched again, harder and from another seed but with the same potentials. They gave no lower interstitial, and one trap that was 0.04 eV lower. ", "definitions": "A solution energy is that of putting one guest atom in the crystal, in the lowest form found, and is positive where that costs energy. It's static unless it has the zero-point energies, of the guest and the gas alone. At a vacancy the guest may take the empty site or lie beside it, and the removed atom joins its own pure element (diamond; body-centred cubic Ta), so those energies are lower in a crystal that is poor in that element, and the sites are not for one equilibrium. A binding energy is that gained when an interstitial guest meets a vacancy that is already there. A solubility is the guests per host atom in equilibrium with 1 bar of each named gas, for an ideal gas and guests that don't meet. Above about −2 it only says how far the guest's activity must fall for the solution to be dilute, and any compound that the guest forms with the host would cap it. Values at a temperature count the guest's own harmonic vibrations and its equivalent places, but not the host's vibrations, expansion, melting or changes of phase, which can be worth a decade or two. A relaxation volume is the defect's swelling of the crystal at a fixed shape: the rise in the cell's pressure times its volume, over the bulk modulus for an even scaling of the perfect crystal. A free crystal's can differ much where the crystal is anisotropic or its atoms shift under pressure, and a small one even in sign. The strain energy is roughly what the even swelling would release, and hasn't been taken off.", "known_errors": "We found no sound measurement for this sort of guest and host, so these values are unchecked. In tests, a still finer mesh moved solution and binding energies by up to 0.07 eV (6%) in eight cases, harder datasets at 600 eV by up to 0.04 eV (1%) in six, and a self-consistent density moved five solution energies by up to 0.03 eV (1%). Seventeen metals' vacancies were within 3% of a second program's. The fine mesh's own correction can be 0.6 eV (20 to 60%), so the other methods, which borrow it, aren't wholly independent. The cell's size wasn't tested. Relaxation volumes come from the coarse mesh, and were up to 12% off for five interstitials, and probably about 20% for copper's vacancy, though one doubtful test gave 50%.", "host": {"name": "TaC", "structure": "rock salt", "space_group": "Fm-3m (225)", "r²SCAN lattice constants, Å": [4.467, 4.467, 4.467], "r²SCAN bulk modulus, under a uniform stretch with no relaxation, GPa": 339, "supercell": "128 sites, about 13 Å or more from their images", "formation energy, eV per atom": {"r²SCAN": -0.72, "r²SCAN+rVV10": -0.72, "PBEsol": -0.67, "RPBE": -0.64}, "r²SCAN mean Bader charges, e": {"Ta": 1.94, "C": -1.94}}, "forms": {"as an interstitial": {"solution energy, eV": {"from He gas": {"static": {"r²SCAN": 5.94, "r²SCAN+rVV10": 5.92, "PBEsol": 5.9, "RPBE": 6.08}, "with zero-point energies": {"r²SCAN": 6.07, "r²SCAN+rVV10": 6.06, "PBEsol": 6.04, "RPBE": 6.22}}}, "agreement": "r²SCAN, r²SCAN+rVV10, PBEsol and RPBE put the static solution energy from He gas from 5.90 to 6.08 eV, a spread of 3% of r²SCAN's value.", "log₁₀ of the solubility in this form": {"under He": {"100 °C": {"r²SCAN": -87.7, "r²SCAN+rVV10": -87.5, "PBEsol": -87.2, "RPBE": -89.7}, "400 °C": {"r²SCAN": -51.5, "r²SCAN+rVV10": -51.4, "PBEsol": -51.3, "RPBE": -52.6}, "800 °C": {"r²SCAN": -34.8, "r²SCAN+rVV10": -34.7, "PBEsol": -34.6, "RPBE": -35.5}}}, "r²SCAN's lowest form": {"form": "The guest lies 1.93 Å from the nearest site, which is one of Ta.", "guest's nearest atoms' distances, Å": {"C": [2.01, 2.01, 2.01, 2.01], "Ta": [2.08, 2.08, 2.08, 2.08]}, "guest's Bader charge, e": -0.16, "guest's Bader volume, Å³": 3.1, "quanta of the guest's vibrations, meV": [90, 90, 90], "relaxation volume, Å³": 5.8, "strain energy of the fixed cell, eV": 0.03, "atoms around the guest (x y z from it, Å)": "C -1.16 -1.16 -1.16; C -1.16 1.16 1.16; C 1.16 -1.16 1.16; C 1.16 1.16 -1.16; Ta -1.20 -1.20 1.20; Ta -1.20 1.20 -1.20; Ta 1.20 -1.20 -1.20; Ta 1.20 1.20 1.20"}}, "at the C vacancy": {"lone vacancy's formation energy, eV": {"r²SCAN": 0.55, "r²SCAN+rVV10": 0.61, "PBEsol": 0.39, "RPBE": 0.38}, "solution energy, with the making of the vacancy, eV": {"from He gas": {"static": {"r²SCAN": 4.44, "r²SCAN+rVV10": 4.49, "PBEsol": 4.17, "RPBE": 4.4}, "with zero-point energies": {"r²SCAN": 4.52, "r²SCAN+rVV10": 4.57, "PBEsol": 4.25, "RPBE": 4.48}}}, "binding energy, eV": {"static": {"r²SCAN": 2.04, "r²SCAN+rVV10": 2.04, "PBEsol": 2.12, "RPBE": 2.06}, "with zero-point energies": {"r²SCAN": 2.1, "r²SCAN+rVV10": 2.1, "PBEsol": 2.18, "RPBE": 2.11}}, "agreement": "r²SCAN, r²SCAN+rVV10, PBEsol and RPBE put the static binding energy from 2.04 to 2.12 eV, a spread of 4% of r²SCAN's value.", "log₁₀ of the vacancies per host atom that would trap half of the guests": {"100 °C": {"r²SCAN": -29.5, "r²SCAN+rVV10": -29.5, "PBEsol": -30.5, "RPBE": -29.7}, "400 °C": {"r²SCAN": -17.0, "r²SCAN+rVV10": -17.0, "PBEsol": -17.6, "RPBE": -17.1}, "800 °C": {"r²SCAN": -11.3, "r²SCAN+rVV10": -11.3, "PBEsol": -11.6, "RPBE": -11.3}}, "in r²SCAN": {"form": "The guest lies 0.86 Å from the nearest site, which is one of C. Site with no atom of its own within 0.7 Å: C (0.9 Å from the guest).", "guest's nearest atoms' distances, Å": {"Ta": [2.09, 2.09, 2.09], "C": [2.48, 2.48, 2.48]}, "guest's Bader charge, e": -0.14, "guest's Bader volume, Å³": 4.3, "quanta of the guest's vibrations, meV": [47, 47, 62], "relaxation volume, Å³": 3.3, "strain energy of the fixed cell, eV": 0.01, "atoms around the guest (x y z from it, Å)": "Ta -0.53 -1.95 -0.53; Ta -0.53 0.53 1.95; Ta 1.95 0.53 -0.53; C 1.72 0.49 1.72; C 1.72 -1.72 -0.49; C -0.49 -1.72 1.72; Ta -2.84 0.51 -0.51; Ta -0.51 0.51 -2.84; Ta -0.51 2.84 -0.51; Ta 1.72 -1.72 1.72; C -0.50 2.73 1.73; C -0.50 -1.73 -2.73; C 1.73 2.73 -0.50; C 1.73 0.50 -2.73; C -2.73 -1.73 -0.50; C -2.73 0.50 1.73"}}, "at the Ta vacancy": {"lone vacancy's formation energy, eV": {"r²SCAN": 3.35, "r²SCAN+rVV10": 3.57, "PBEsol": 4.13, "RPBE": 3.33}, "solution energy, with the making of the vacancy, eV": {"from He gas": {"static": {"r²SCAN": 4.33, "r²SCAN+rVV10": 4.47, "PBEsol": 5.01, "RPBE": 4.51}, "with zero-point energies": {"r²SCAN": 4.43, "r²SCAN+rVV10": 4.58, "PBEsol": 5.11, "RPBE": 4.61}}}, "binding energy, eV": {"static": {"r²SCAN": 4.96, "r²SCAN+rVV10": 5.02, "PBEsol": 5.02, "RPBE": 4.9}, "with zero-point energies": {"r²SCAN": 4.99, "r²SCAN+rVV10": 5.05, "PBEsol": 5.05, "RPBE": 4.94}}, "agreement": "r²SCAN, r²SCAN+rVV10, PBEsol and RPBE put the static binding energy from 4.90 to 5.02 eV, a spread of 2% of r²SCAN's value.", "log₁₀ of the vacancies per host atom that would trap half of the guests": {"100 °C": {"r²SCAN": -67.5, "r²SCAN+rVV10": -68.3, "PBEsol": -68.3, "RPBE": -66.7}, "400 °C": {"r²SCAN": -37.5, "r²SCAN+rVV10": -38.0, "PBEsol": -38.0, "RPBE": -37.1}, "800 °C": {"r²SCAN": -23.6, "r²SCAN+rVV10": -23.9, "PBEsol": -23.9, "RPBE": -23.4}}, "in r²SCAN": {"form": "The guest is on a site of Ta, 0.0 Å from its centre.", "guest's nearest atoms' distances, Å": {"C": [2.3, 2.3, 2.3, 2.3, 2.3, 2.3]}, "guest's Bader charge, e": -0.07, "guest's Bader volume, Å³": 5.0, "quanta of the guest's vibrations, meV": [70, 70, 70], "relaxation volume, Å³": -1.1, "strain energy of the fixed cell, eV": 0.0, "atoms around the guest (x y z from it, Å)": "C 2.30 0.00 0.00; C 0.00 2.30 0.00; C 0.00 0.00 -2.30; C 0.00 0.00 2.30; C 0.00 -2.30 0.00; C -2.30 0.00 0.00; Ta 0.00 2.18 2.18; Ta 0.00 -2.18 -2.18; Ta 2.18 0.00 2.18; Ta 2.18 -2.18 0.00; Ta -2.18 0.00 -2.18; Ta -2.18 2.18 0.00; Ta 2.18 2.18 0.00; Ta 2.18 0.00 -2.18; Ta 0.00 2.18 -2.18; Ta -2.18 -2.18 0.00; Ta -2.18 0.00 2.18; Ta 0.00 -2.18 2.18"}}}, "run_times": ["a perfect crystal, relaxed in r²SCAN in VASP, 4 runs (1 to 2 atoms): 60 to 200 s each on 32 vCPUs (AMD EPYC).", "a perfect crystal, relaxed in PBEsol in VASP, 3 runs (1 to 2 atoms): 45 to 65 s each on 32 vCPUs (AMD EPYC, Intel Xeon).", "a perfect crystal, relaxed in RPBE in VASP, 3 runs (1 to 2 atoms): 35 to 79 s each on 32 vCPUs (AMD EPYC, Intel Xeon).", "a perfect crystal, relaxed in r²SCAN+rVV10 in VASP, 3 runs (1 to 2 atoms): 43 to 73 s each on 32 vCPUs (AMD EPYC).", "a reference gas, relaxed in r²SCAN in VASP, with its vibrations (1 atoms): 48 s on 16 vCPUs (AMD EPYC).", "a reference gas, relaxed in PBEsol in VASP, with its vibrations (1 atoms): 33 s on 16 vCPUs (AMD EPYC).", "a reference gas, relaxed in RPBE in VASP, with its vibrations (1 atoms): 43 s on 16 vCPUs (AMD EPYC).", "a reference gas, relaxed in r²SCAN+rVV10 in VASP, with its vibrations (1 atoms): 65 s on 16 vCPUs (AMD EPYC).", "single points in r²SCAN and r²SCAN+rVV10 in VASP, with Bader charges by critic2, and r²SCAN's levels on the fine mesh, 7 runs (127 to 129 atoms): 2,503 to 5,050 s each on 32 vCPUs (AMD EPYC, Intel Xeon).", "a PBEsol single point in VASP, on the coarse mesh, 7 runs (127 to 129 atoms): 874 to 1,081 s each on 16 vCPUs (AMD EPYC, Intel Xeon).", "a RPBE single point in VASP, on the coarse mesh, 7 runs (127 to 129 atoms): 878 to 1,470 s each on 16 vCPUs (AMD EPYC, Intel Xeon).", "a search for forms and paths with the learned potential PET-MAD-S 1.6, which only proposes structures (129 atoms): 860 s on 8 vCPUs (AMD EPYC).", "a search for forms and paths with the learned potential PET-OMAD-S 1.0, which only proposes structures (129 atoms): 572 s on 8 vCPUs (AMD EPYC).", "the choice of the next runs, with any further paths from the learned potential PET-MAD-S 1.6, 4 runs: 2 s each on 4 vCPUs (AMD EPYC, Intel Xeon).", "a r²SCAN single point in VASP, to screen a proposed structure, 7 runs (127 to 129 atoms): 557 to 1,032 s each on 16 vCPUs (AMD EPYC, Intel Xeon).", "a r²SCAN relaxation in VASP, with the guest's force constants, 4 runs (128 to 129 atoms): 4,256 to 10,968 s each on 32 vCPUs (AMD EPYC, Intel Xeon).", "a r²SCAN search for a saddle in VASP, with the guest's force constants and a descent to its ends (129 atoms): 692 s on 32 vCPUs (AMD EPYC).", "a r²SCAN search for a saddle in VASP, from an elastic band, with the guest's force constants and a descent to its ends (129 atoms): 7,521 s on 32 vCPUs (Intel Xeon).", "PBEsol single points in VASP, with and without spin, 4 runs (128 to 129 atoms): 1,716 to 2,209 s each on 16 vCPUs (AMD EPYC, Intel Xeon).", "a search for single sites' forms with the learned potential PET-MAD-S 1.6, which only proposes structures, 2 runs (127 atoms): 612 to 637 s each on 4 vCPUs (AMD EPYC).", "a search for single sites' forms with the learned potential PET-OMat-S 1.0, which only proposes structures, 2 runs (127 atoms): 419 to 481 s each on 4 vCPUs (AMD EPYC).", "a r²SCAN relaxation in VASP, 2 runs (127 atoms): 1,530 to 2,041 s each on 32 vCPUs (AMD EPYC, Intel Xeon).", "a search for the guest's forms at a vacancy with the learned potential PET-MAD-S 1.6, which only proposes structures, 4 runs (128 atoms): 196 to 325 s each on 8 vCPUs (AMD EPYC).", "a search for the guest's forms at a vacancy with the learned potential PET-OMAD-S 1.0, which only proposes structures, 2 runs (128 atoms): 125 to 226 s each on 8 vCPUs (AMD EPYC)."]}